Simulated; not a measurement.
{"formula": "Ba5Bi2O9(O2)", "space_group": "C2", "property": "surface energy and band edges", "of": {"face": "(1 1 -1)", "terminations": ["Ba (out of BaBi), with BaO at 0.29 Å beneath it as cut", "Bi (out of BaBi), with Ba2O at 0.98 Å beneath it as cut"]}, "method": {"name": "r²SCAN on a slab", "program": "dft"}, "notes": ["The cut shares one plane's atoms unevenly between the two sides, and a face that ends in a whole plane can have very different values.", "The slab's two sides differ, so its energy and stress are their means, and any pair of numbers is in the order of the terminations.", "The slab is bare and stoichiometric. A learned potential (PET-OMat) chose its cut.", "The values leave out spin–orbit coupling.", "The remaining notes are on the crystal's structure and ground state.", "The gap in r²SCAN is typically 20 to 30% too narrow, by our tests."], "caution": "Some of these results are doubtful; see the notes after them.", "values": {"mean_surface_energy_J_per_m2": null, "ionisation_energy_eV": null, "electron_affinity_eV": null}, "structure": {"cell": {"a": 6.207, "b": 10.704, "c": 18.753, "beta": 93.01}, "sites": [["Ba", "2a", 0, 0, 0], ["Ba", "2b", 0, 0.3179, 0.5], ["Ba", "4c", 0.002, 0.6572, 0.617], ["Ba", "4c", 0.0019, 0.6565, 0.1172], ["Ba", "4c", 0.0081, 0.3168, 0.727], ["Ba", "4c", 0.0135, 0.9897, 0.2267], ["Bi", "4c", 0.0183, 0.3265, 0.9196], ["Bi", "4c", 0.0157, 0.9897, 0.4196], ["O", "2a", 0, 0.478, 0], ["O", "2b", 0, 0.8367, 0.5], ["O", "4c", 0.039, 0.1608, 0.3733], ["O", "4c", 0.0454, 0.1582, 0.8701], ["O", "4c", 0.0886, 0.7074, 0.2512], ["O", "4c", 0.1194, 0.6368, 0.7516], ["O", "4c", 0.1925, 0.4107, 0.1524], ["O", "4c", 0.206, 0.9146, 0.652], ["O", "4c", 0.2189, 0.4135, 0.6236], ["O", "4c", 0.2127, 0.9045, 0.1204], ["O", "4c", 0.2255, 0.0591, 0.5104], ["O", "4c", 0.2237, 0.2547, 0.0118]], "relaxed_in": "r²SCAN", "starting_structure": "a guess, made by putting other elements into another crystal's structure, and relaxing or resizing it with learned potentials", "slab": {"atoms": 108, "thickness_A": 15.7, "surface_cell": {"a": 6.19, "b": 19.44, "gamma": 82.3}}}, "ground_state": {"method": "r²SCAN", "program": "dft", "energy_above_hull_meV_per_atom": 5, "magnetic_order": "none"}, "notes_on_the_results": {"notes": ["As cut, the slab has an electric field inside, from a polar cut or from charge that passes between its sides, and it wasn't relaxed. Another termination of this face needn't have one. Such a field tilts a slab's levels, and makes its energy depend on its thickness. So its figures are unreliable, and none is given as a value.", "The cut breaks 16.8 Ba–O (2.52 to 3.27 Å) and 4.2 Bi–O (2.04 to 2.23 Å) bonds per nm², besides 5.0 Ba–O (3.37 to 3.57 Å) contacts, for the two new faces together."], "on_the_method": {"known_error": "None applies, since it gives no value."}}, "run_times": {"this_property": ["The learned potential PET-OMat, first guess at the structure, which DFT may not use (36 atoms): 15 s on 4 vCPUs (AMD EPYC).", "The learned potential PET-OMat, screening and relaxations of candidate slabs, 5 runs: from 2.3 min (at most 128 atoms, 1 face) to 9.2 min (at most 128 atoms, 12 faces) on 16 vCPUs, summing to 24 min.", "r²SCAN single point, 27 runs: from 22 s (72 atoms, 4 k-points, cell with vacuum) to 18 min (144 atoms, 54 k-points, cell with vacuum) on 16 vCPUs, summing to 2.2 h.", "r²SCAN relaxation in a fixed cell, 5 runs (cell with vacuum): from 70 s (72 atoms, 6 k-points, 7 steps) to 10 min (144 atoms, 12 k-points, 9 steps) on 16 vCPUs (AMD EPYC), summing to 22 min.", "r²SCAN single point with band energies, 2 runs: 17 s (36 atoms, 30 k-points, bands at 1 k-point) and 6.6 min (144 atoms, 8 k-points, bands at 17 k-points, cell with vacuum) on 16 vCPUs (AMD EPYC).", "r²SCAN single point with band energies (36 atoms, 12 k-points, bands at 1 k-point): 29 s on 4 vCPUs (AMD EPYC).", "HSE06 single point (36 atoms, 30 k-points): 55 s on 32 vCPUs (AMD EPYC).", "HSE06 single point (72 atoms, 4 k-points, cell with vacuum): 2.3 min on 16 vCPUs (AMD EPYC).", "Together these used 51 vCPU-hours.", "These runs were for 7 cuts of its faces together."]}}